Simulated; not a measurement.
{"title": "A surface atom desorbs with its end groups (the surface: bare monoclinic ZrO₂(-111); the earlier steps: 4 × HCl on one Zr; what leaves with it: Cl₄; the atom: Zr)", "sort": "a surface atom desorbs with its end groups", "series": [{"series": "A surface atom desorbs with its end groups (the earlier steps: 4 × HCl on one cation; what leaves with it: Cl₄)", "what_changes": "the surface and its site", "here": "bare monoclinic ZrO₂(-111); Zr"}, {"series": "A surface atom desorbs with its end groups (the surface: bare monoclinic ZrO₂(-111); the earlier steps: 4 × HX on one Zr; what leaves with it: X₄; the atom: Zr)", "what_changes": "the halogen X", "here": "Cl"}], "method": "The structures were to be converged with r²SCAN+rVV10 on a slab, in the DFT code, after any search for them with a learned potential.", "no_result": "The step wasn't searched, since the product of the earlier step *ZrCl₂ + *O + HCl(g) → *ZrCl₂–Cl + *O–H rearranged as it relaxed. ", "run_times": ["search for the lowest product with the learned potential PET-MAD and D3(BJ), 5 runs (110 to 114 atoms): 421 to 1,077 s each on 16 vCPUs (AMD EPYC, Intel Xeon).", "r²SCAN+rVV10 relaxation, with the learned potential PET-MAD choosing the steps, 13 runs (108 to 114 atoms): 35 to 126 s each on 16 vCPUs (AMD EPYC, Intel Xeon).", "r²SCAN+rVV10 single point, with a search for lower electronic states, 13 runs (108 to 114 atoms): 63 to 145 s each on 16 vCPUs (AMD EPYC, Intel Xeon).", "r²SCAN+rVV10 relaxation of a molecule in the DFT code, with the learned potential PET-MAD choosing the steps (2 atoms): 11 s on 8 vCPUs (AMD EPYC).", "r²SCAN+rVV10 single point of a molecule in the DFT code, with a search for lower electronic states (2 atoms): 15 s on 8 vCPUs (AMD EPYC)."]}